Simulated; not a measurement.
{"formula": "Ra3Sb2S8", "space_group": "P-3m1", "property": "Bader charges", "method": {"name": "r²SCAN+rVV10, with Bader's analysis of the density", "program": "our DFT code", "known_error": "In our tests on over 100 crystals, our DFT code's and VASP's mean charges of an element differed by 0.01 e in the median, and by about 0.3 e at most, in perchlorates, where our DFT code's match a calculation with all the electrons."}, "notes": ["Sites are numbered by element in the order of the structure's list, and are given only where an element's atoms differ by 0.05 e or more.", "A Bader charge is not an oxidation state: in a salt it's usually smaller, and in an alloy it also counts how the atoms share the space.", "Our own script averages the atoms' charges, and gives any maximum of the density on a bond between two like atoms of a non-metal or metalloid to those atoms.", "The values leave out spin–orbit coupling.", "The remaining notes are on the crystal's structure and ground state.", "Nearly all the compounds of Ra from which the hull is built are copies of like elements' compounds, so a missing competing phase is likelier than usual.", "The gap in r²SCAN+rVV10 is typically 20 to 30% too narrow, by our tests."], "values": {"mean_charges_e": {"Ra": 1.59, "Sb": 1.65, "S": -1.01}, "charges_of_unlike_sites_e": {"Ra1": 1.63, "Ra2": 1.57}, "mean_basin_volumes_Å3": {"Ra": 31.6, "Sb": 17.7, "S": 32.0}}, "structure": {"cell": {"a": 6.97, "c": 9.173}, "sites": [["Ra", "1a", 0, 0, 0], ["Ra", "2d", "1/3", "2/3", 0.3807], ["Sb", "2d", "1/3", "2/3", 0.7925], ["S", "2d", "1/3", "2/3", 0.0437], ["S", "6i", 0.1581, 0.8419, 0.6871]], "relaxed_in": "r²SCAN+rVV10", "starting_structure": "a guess, made by putting other elements into another crystal's structure, with its cell estimated from like compounds, by learned potentials and a fit to DFT's volumes"}, "ground_state": {"method": "r²SCAN+rVV10", "program": "our DFT code", "energy_above_hull_meV_per_atom": 30, "magnetic_order": "none"}, "run_times": {"this_property": ["Our DFT code, r²SCAN+rVV10 single point with Bader charges (13 atoms, 108 k-points): 42 s on 4 vCPUs (Intel Xeon)."]}}